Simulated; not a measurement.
{"formula": "Y5P4Se", "space_group": "C2/m", "property": "electric field gradients and quadrupole couplings", "method": {"name": "r²SCAN", "program": "dft", "known_error": "In our tests on 74 crystals, 83 quadrupole couplings of various elements lay typically 10% from the measured ones, and within 25% four times in five, though small ones can be far off."}, "notes": ["The gradients are for atoms at rest. Vzz is the tensor's principal value of largest size. A site's number counts its element's sites in the structure's order."], "caution": "Some of these results are doubtful; see the notes after them.", "structure": {"cell": {"a": 13.358, "b": 4.027, "c": 9.868, "beta": 119.52}, "sites": [["Y", "2a", 0, 0, 0], ["Y", "4i", 0.2039, 0, 0.8089], ["Y", "4i", 0.3945, 0, 0.6067], ["P", "4i", 0.2024, 0, 0.3001], ["P", "4i", 0.4018, 0, 0.103], ["Se", "2c", 0, 0, 0.5]], "relaxed_in": "r²SCAN", "starting_structure": "a guess, made by putting other elements into another crystal's structure, and relaxing or resizing it with learned potentials"}, "values": {"sites": {"Y1": {"Vzz_1e21_V_per_m2": 0.61, "asymmetry": 0.1}, "Y2": {"Vzz_1e21_V_per_m2": 2.74, "asymmetry": 0.03}, "Y3": {"Vzz_1e21_V_per_m2": -3.12, "asymmetry": 0.24}, "P1": {"Vzz_1e21_V_per_m2": 0.43, "asymmetry": 0.43, "Vzz_axis": "towards a neighbouring Y"}, "P2": {"Vzz_1e21_V_per_m2": -0.31, "asymmetry": 0.62, "Vzz_axis": "towards a neighbouring Y"}, "Se": {"Vzz_1e21_V_per_m2": -1.19, "asymmetry": 0.36}}}, "ground_state": {"method": "r²SCAN", "program": "dft", "energy_above_hull_meV_per_atom": 0, "magnetic_order": "none"}, "notes_on_the_results": {"notes": ["By Löwdin's projections, P1's p orbital along the axis of Vzz holds 1.37 electrons, and the two across it 1.37 each on average; P2's p orbital along the axis of Vzz holds 1.38 electrons, and the two across it 1.37 each on average. These counts move charge from anions to cations, so they compare only between sites with like neighbours, and to about 0.03 electron. In our tests an imbalance of under 0.2 electron followed the gradient poorly.", "At Y1, Y2, Y3 and Se, a coarser mesh of k-points may change the gradient by up to a quarter, or by 0.04 × 10²¹ V/m² where it is small.", "The remaining notes are on the crystal's structure and ground state.", "An estimate puts this formula's other structure higher. It rests on a stored DFT result in the DFT code's r²SCAN+rVV10, shifted by a fit to the scale of the DFT code's r²SCAN. Only the shift depends on a structure that a learned potential relaxed."]}, "run_times": {"this_property": ["r²SCAN single point with electric field gradients, 2 runs (10 atoms): 17 s (864 k-points) and 28 s (1,701 k-points) on 16 vCPUs (AMD EPYC).", "r²SCAN single point (10 atoms, 400 k-points): 10 s on 16 vCPUs (AMD EPYC).", "Together these used 15 vCPU-minutes."]}}